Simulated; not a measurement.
{"film": "amorphous In–Ga–Zn oxide (In:Ga:Zn = 1:4:1)", "defect": "an oxygen vacancy", "series": "Oxygen vacancies in amorphous In–Ga–Zn oxide (In:Ga:Zn = 1:4:1), from site to site", "method": "Plane-wave PAW DFT in our DFT code, at the one k-point (¼, ¼, ¼) and at the film's own fixed lattice. r²SCAN found the structures, with the middle of a smooth cutoff at 330 eV in the searches and then at 540 eV. HSE06, DD-PBE0 and HISS are single points at those structures, at 510 eV. DD-PBE0 has 1/ε∞ = 0.294 of exact exchange, by the film's calculated ε∞, and HISS is a double range-separated hybrid. An even number of electrons was relaxed without spin, and then tested for a lower magnetic state in r²SCAN, but in the hybrids only at saddles with a narrow gap. \"HSE06, relaxed\" is no single point, but has each structure converged again in HSE06. At each charge DFT relaxed starting structures about the site, and for a full shell that stayed there a learned potential proposed more. The lowest form at the site was taken, which needn't be the lowest in the cell. Where hops were searched, it then settled, step by step, into any lower minimum that it reaches with its electrons kept, either over less than 0.2 eV or, if that minimum is no hop away, by a way no higher than its lowest hop. Values are for the settled form unless they say otherwise. A vacancy lies at that O site of the perfect film which is left over when all O are matched to those by the least movement, so it can move while trapped electrons stay on some of the same metals. An ionised one often settles at another site, and its main level then includes that move. Annealing, which wasn't done, would let an ionised one find lower sites and the glass close up further about it, and so raise its levels. A hop moves an O or H by over 1.5 Å to another site, or changes what an H is bonded to. It keeps any trapped electrons at every minimum and saddle on its way, and in r²SCAN has a barrier back of at least 0.15 eV. Its barrier is r²SCAN's highest saddle over the start, with no zero-point energy or correction for images. Where it has several, those within 0.1 eV of that one were tested too, and some lower ones, as where its prefactor is large. Its rate adds the waiting time over any of them that lengthens the wait by a quarter or more in some method. An untested one may still be the slowest. A rate is along that one way, and counts no time in any minimum but the start. A hop's end may fall further. A single hop may be undone, so these aren't the activation energies of diffusion. Climbing-image nudged elastic bands (NEBs) ran towards the likeliest neighbouring minima. A saddle was sought at each hump, and any that converged was relaxed down both sides, until saddles, or NEBs with no hump, joined the two ends, or a few rounds had run. The lowest hops found are given, with each sort of end in turn. Rates are from harmonic transition-state theory with quantum modes and no thermal expansion, times Skodje and Truhlar's tunnelling factor for a parabolic barrier. A prefactor is one saddle's rate divided by exp(−barrier/kT), so it includes the zero-point energy, which the barrier leaves out. Every method's rate has r²SCAN's prefactor, in which any other mode within 15 cm⁻¹ of zero counts as 15. The modes are the whole cell's, at the lower cutoff. Structures and charges are r²SCAN's. In, Ga and Zn count as bonded to O within 2.65, 2.35 and 2.5 Å, and to H within 2.45, 2.2 and 2.25. A bond to O is broken or made if it passes that by 0.15 Å on both sides. Coordinates are in Å from the O, the vacant site, the H or the middle of two H.", "film's_making": "The film is modelled by 8 cubic, periodic and stoichiometric cells of 174 atoms, with no surface and no hydrogen of their own. A learned potential cooled each from a melt, at 10 K/ps from 1,900 to 700 K, at no pressure. r²SCAN relaxed the cells to zero pressure, though a cube keeps a shear stress of about 1 GPa, and aged them: it put a vacancy (neutral, and +2) or a proton at each O, or a hydride beside each metal atom, relaxed, undid that and relaxed again, and kept any form that was over 0.04 eV lower with no O–O or metal–metal bond. A wider search can still find lower ones. A sputtered or ALD film isn't made so, and its structure may differ.", "known_errors": "At 34 sites r²SCAN's search was repeated with twice the effort and another seed. Of their 50 lowest barriers, 37 stayed within 0.05 eV. The rest moved by a median of 24%, and three several-fold, mostly as the defect began in another form. At the full cutoff and with opposite finite differences, 12 hops' r²SCAN prefactors moved by 0.08 of a decade (root mean square; 20%), but the harmonic approximation itself wasn't tested. Converged again in cells eight times as large, in r²SCAN at the lower cutoff, 61 barriers moved by 0.10 eV (root mean square; 12% of their mean), and most where the defect rearranges the film widely. Nine more had saddles whose filled level lay over r²SCAN's conduction edge or within 0.3 eV of it, and at least four of those ionised. Even with their electrons kept at the defect, the nine fell by 25% on average (17% in HSE06 at those structures), and two by over 75%. At the same structures, 31 r²SCAN barriers differed in VASP by 0.05 eV (root mean square; 6%). Against the RPA at the same structures, 36 barriers of defects with H were on average 12% lower in r²SCAN, and 7 to 8% in HSE06 and DD-PBE0, while HISS's scattered by 12%. For 24 of bare vacancies, the root mean square difference was 5% in HSE06 and DD-PBE0, 10% in r²SCAN and 14% in HISS. ", "lab_check": "We found no measured barrier or rate that is known to be this defect's, so these values are unchecked. Models of films' anneals and transistors' drift that were built on like calculations have missed their tests against measurements.", "cell": {"atoms": "In12 Ga48 Zn12 O102", "side_Å": 12.91, "film's_density_g/cm³": 5.53}, "site": "cell 1, site 78 (InGa2), an O that was chosen at random, apart from its cell's others", "charges": [{"charge": "+2", "start": {"vacant_O_site_in_the_perfect_film": {"its_metals_(and_how_many_O_each_has)": "Ga at 1.84 Å (4 O), Ga at 1.85 Å (4 O), In at 2.21 Å (5 O)", "Bader_charge_e": -1.31, "electron's_potential_energy_over_the_mean_at_O_eV": -0.25}}, "search": "12 relaxations at neighbouring places, 26 NEBs and 19 saddles", "hops": [{"hop": "the vacancy moves", "saddles_on_the_way": 3, "film's_change": {"furthest_move": "O by 3.27 Å", "move_over_0.5_Å": "6 O, 2 Zn, 3 Ga and 2 In", "bonds_broken": "3 In–O, 4 Ga–O and 4 Zn–O", "bonds_made": "2 In–O, 2 Ga–O and 5 Zn–O"}, "saddle": {"its_unstable_mode_moves_most": "O", "moving_O's_metals": "Zn at 1.89 Å (4 O), In at 1.96 Å (5 O)", "atoms_within_3.5_Å_of_the_moving_O_xyz": "O 0.00 0.00 0.00; Zn 1.25 0.80 -1.17; In -1.65 0.90 0.52; O 2.48 -0.70 -0.27; Ga 2.39 -0.36 1.53; O 0.07 0.92 -2.72; O 1.04 -0.94 2.69; O -2.01 0.04 2.39; O 0.33 -2.97 -1.09; In -1.23 -0.75 -2.86; Ga 2.07 -2.36 -0.82; O -3.46 -0.19 -0.19", "imaginary_wavenumber_cm⁻¹": 144}, "end": {"metals_about_the_emptied_site": "In2Ga"}, "end_over_the_start_eV": {"r²SCAN": -0.41, "HSE06": -0.56, "DD-PBE0": -0.59, "HISS": -0.72, "HSE06, relaxed": -0.56}, "barrier_eV": {"r²SCAN": 0.76, "HSE06": 0.65, "DD-PBE0": 0.63, "HISS": 0.53, "HSE06, relaxed": 0.65}, "barrier's_range_across_methods": {"eV": 0.23, "percent_of_their_mean": 37}, "repeats": [{"method": "Exact exchange with RPA correlation in our DFT code, on r²SCAN's orbitals, with a screening cutoff of 200 eV and at the same k-point and structures. The program warns of so coarse a mesh, but in one InGaZnO₄ cell a 2×2×2 one moved a level and two barriers by under 0.01 eV (about 1% of a barrier).", "barrier_eV": 0.76}], "zero-point_change_eV": 0.04, "other_saddles_that_slow_it": [{"over_r²SCAN's_highest_eV": {"r²SCAN": 0.0, "HSE06": 0.05, "DD-PBE0": 0.06, "HISS": 0.08}, "imaginary_wavenumber_cm⁻¹": 84, "zero-point_change_eV": -0.01, "prefactor_THz": {"100 °C": 58.0, "250 °C": 68.0, "400 °C": 73.0}}], "rates": {"100 °C": {"prefactor_THz": 4.0, "log10_of_the_rate_per_second": {"r²SCAN": 2.3, "HSE06": 3.8, "DD-PBE0": 3.9, "HISS": 5.2, "HSE06, relaxed": 3.7}, "range_in_decades": 2.9}, "250 °C": {"prefactor_THz": 5.9, "log10_of_the_rate_per_second": {"r²SCAN": 5.4, "HSE06": 6.5, "DD-PBE0": 6.6, "HISS": 7.5, "HSE06, relaxed": 6.4}, "range_in_decades": 2.1}, "400 °C": {"prefactor_THz": 7.0, "log10_of_the_rate_per_second": {"r²SCAN": 7.1, "HSE06": 7.9, "DD-PBE0": 8.0, "HISS": 8.7, "HSE06, relaxed": 7.9}, "range_in_decades": 1.7}}, "notes": ["Its rates count the other saddle given too, while the barrier and the prefactor beside them are those of r²SCAN's highest alone. A height over it is from single points at both saddles, as the search left them, with spin tested only at a narrow gap. Relaxed HSE06 takes HSE06's."]}, {"hop": "the vacancy moves", "saddles_on_the_way": 2, "at_the_highest": "a rearrangement on the way", "film's_change": {"furthest_move": "O by 1.55 Å", "move_over_0.5_Å": "11 O, 2 In, 2 Zn and 2 Ga", "bonds_broken": "5 In–O, 2 Ga–O and 2 Zn–O", "bonds_made": "3 In–O, 4 Ga–O and 5 Zn–O"}, "saddle": {"its_unstable_mode_moves_most": "O", "moving_O's_metals": "Ga at 1.83 Å (4 O), Ga at 1.84 Å (4 O), Zn at 2.31 Å (5 O)", "atoms_within_3.5_Å_of_the_moving_O_xyz": "O 0.00 0.00 0.00; Ga 1.72 -0.35 0.51; Ga -0.67 -0.23 -1.69; Zn -0.69 -1.15 1.88; Ga -0.52 2.09 1.35; O 1.33 -1.10 2.10; O -1.33 0.65 2.29; O 0.60 2.74 -0.06; O -1.92 -1.58 -1.63; O 2.59 -1.06 -1.03; O -0.89 1.40 -2.52; O 0.55 -0.96 -2.89; O 3.10 0.92 0.49; O -1.90 -2.43 1.16; Ga 2.33 2.37 -0.52; O -2.01 2.70 0.49; Ga 2.18 -0.09 -2.65", "imaginary_wavenumber_cm⁻¹": 26}, "end": {"metals_about_the_emptied_site": "Ga3Zn"}, "end_over_the_start_eV": {"r²SCAN": 0.52, "HSE06": 0.4, "DD-PBE0": 0.42, "HISS": 0.46, "HSE06, relaxed": 0.41}, "barrier_eV": {"r²SCAN": 0.77, "HSE06": 0.61, "DD-PBE0": 0.61, "HISS": 0.59, "HSE06, relaxed": 0.62}, "barrier's_range_across_methods": {"eV": 0.17, "percent_of_their_mean": 27}, "zero-point_change_eV": 0.0, "other_saddles_that_slow_it": [{"over_r²SCAN's_highest_eV": {"r²SCAN": -0.01, "HSE06": 0.02, "DD-PBE0": 0.02, "HISS": 0.0}, "imaginary_wavenumber_cm⁻¹": 97, "zero-point_change_eV": 0.01, "prefactor_THz": {"100 °C": 14.0, "250 °C": 17.0, "400 °C": 19.0}}], "rates": {"100 °C": {"prefactor_THz": 38.0, "log10_of_the_rate_per_second": {"r²SCAN": 2.8, "HSE06": 4.5, "DD-PBE0": 4.6, "HISS": 5.0, "HSE06, relaxed": 4.4}, "range_in_decades": 2.2}, "250 °C": {"prefactor_THz": 44.0, "log10_of_the_rate_per_second": {"r²SCAN": 5.8, "HSE06": 7.0, "DD-PBE0": 7.1, "HISS": 7.4, "HSE06, relaxed": 7.0}, "range_in_decades": 1.6}, "400 °C": {"prefactor_THz": 47.0, "log10_of_the_rate_per_second": {"r²SCAN": 7.5, "HSE06": 8.4, "DD-PBE0": 8.5, "HISS": 8.7, "HSE06, relaxed": 8.4}, "range_in_decades": 1.2}}, "notes": ["Its rates count the other saddle given too, while the barrier and the prefactor beside them are those of r²SCAN's highest alone. A height over it is from single points at both saddles, as the search left them, with spin tested only at a narrow gap. Relaxed HSE06 takes HSE06's."]}, {"hop": "the vacancy moves", "saddles_on_the_way": 1, "film's_change": {"furthest_move": "O by 1.88 Å", "move_over_0.5_Å": "10 O, 1 In, 3 Ga and 1 Zn", "bonds_broken": "3 In–O, 3 Ga–O and 2 Zn–O", "bonds_made": "2 In–O, 4 Ga–O and 5 Zn–O"}, "saddle": {"its_unstable_mode_moves_most": "Ga", "moving_O's_metals": "Ga at 1.83 Å (4 O), In at 2.00 Å (4 O)", "atoms_within_3.5_Å_of_the_moving_O_xyz": "O 0.00 0.00 0.00; Ga -0.13 -0.88 1.60; In -1.49 0.06 -1.33; Ga 2.33 -0.55 -0.20; O 1.70 -1.26 1.39; O -1.17 2.63 0.34; O 0.27 -3.05 0.03; O 0.17 0.19 3.06; O 2.16 -1.21 -1.91; O -1.15 -1.66 -2.43; O -1.11 -2.29 2.35", "imaginary_wavenumber_cm⁻¹": 122}, "end": {"metals_about_the_emptied_site": "InGa2"}, "end_over_the_start_eV": {"r²SCAN": 1.43, "HSE06": 1.37, "DD-PBE0": 1.41, "HISS": 1.53, "HSE06, relaxed": 1.36}, "barrier_eV": {"r²SCAN": 1.62, "HSE06": 1.55, "DD-PBE0": 1.59, "HISS": 1.7, "HSE06, relaxed": 1.54}, "barrier's_range_across_methods": {"eV": 0.16, "percent_of_their_mean": 10}, "zero-point_change_eV": -0.03, "rates": {"100 °C": {"prefactor_THz": 21.0, "log10_of_the_rate_per_second": {"r²SCAN": -8.6, "HSE06": -7.5, "DD-PBE0": -8.1, "HISS": -9.6, "HSE06, relaxed": -7.5}, "range_in_decades": 2.1}, "250 °C": {"prefactor_THz": 20.0, "log10_of_the_rate_per_second": {"r²SCAN": -2.3, "HSE06": -1.6, "DD-PBE0": -2.0, "HISS": -3.1, "HSE06, relaxed": -1.6}, "range_in_decades": 1.5}, "400 °C": {"prefactor_THz": 20.0, "log10_of_the_rate_per_second": {"r²SCAN": 1.2, "HSE06": 1.7, "DD-PBE0": 1.4, "HISS": 0.6, "HSE06, relaxed": 1.7}, "range_in_decades": 1.2}}}]}, {"charge": "0", "start": {"vacant_O_site_in_the_perfect_film": {"its_metals_(and_how_many_O_each_has)": "Ga at 1.84 Å (4 O), Ga at 1.85 Å (4 O), In at 2.21 Å (5 O)", "Bader_charge_e": -1.31, "electron's_potential_energy_over_the_mean_at_O_eV": -0.25}, "trapped_electrons": {"of_the_highest_filled_level": "In with 4 O has 20% (and gains 0.65 e), Ga with 3 O has 18% (and gains 0.55 e)", "closest_of_those_metals": "In–Ga at 2.61 Å, against 3.56 in the perfect film"}}, "search": "13 relaxations at neighbouring places, 44 NEBs and 45 saddles", "ionising": "It can give electrons to the conduction band. In r²SCAN the lowest such way found has its top 1.07 eV over the start. That is only an upper bound, and has no rate, since the band lies well over its true edge at this k-point. That way is lower than any hop that was found at this charge, so in r²SCAN it would probably ionise first.", "hops": [{"hop": "the vacancy moves", "saddles_on_the_way": 8, "at_the_highest": "a rearrangement on the way", "film's_change": {"furthest_move": "O by 2.80 Å", "move_over_0.5_Å": "13 O, 4 Ga, 3 In and 3 Zn", "bonds_broken": "7 In–O, 9 Ga–O and 3 Zn–O", "bonds_made": "6 In–O, 4 Ga–O and 3 Zn–O"}, "saddle": {"its_unstable_mode_moves_most": "Ga", "moving_O's_metals": "In at 2.01 Å (5 O), Zn at 2.07 Å (3 O), In at 2.11 Å (6 O)", "atoms_within_3.5_Å_of_the_moving_O_xyz": "O 0.00 0.00 0.00; In -1.06 1.20 1.21; Zn 1.79 0.60 -0.86; In -0.69 -0.19 -1.98; O 0.85 1.45 -2.21; O 2.82 -0.01 0.60; O 1.29 -2.59 -0.23; O 1.06 -1.28 -2.48; O -2.99 0.29 0.88; O -2.17 -1.84 -1.40; O -1.57 2.82 -0.02; Ga 0.33 -3.02 1.19; O -1.24 0.62 3.19; Ga 2.97 -1.82 0.22; Ga 2.52 1.15 2.13", "imaginary_wavenumber_cm⁻¹": 81}, "end": {"trapped_electrons": {"of_the_highest_filled_level": "Ga with 3 O has 24% (and gains 0.75 e), Ga with 4 O has 14% (and gains 0.44 e)", "closest_of_those_metals": "Ga–Ga at 2.53 Å, against 3.33 in the perfect film"}, "metals_about_the_emptied_site": "In2Ga"}, "end_over_the_start_eV": {"r²SCAN": 1.63, "HSE06": 1.46, "DD-PBE0": 1.4, "HISS": 1.21, "HSE06, relaxed": 1.47}, "barrier_eV": {"r²SCAN": 1.99, "HSE06": 1.9, "DD-PBE0": 1.83, "HISS": 1.65, "HSE06, relaxed": 1.9}, "barrier's_range_across_methods": {"eV": 0.34, "percent_of_their_mean": 18}, "repeats": [{"method": "Exact exchange with RPA correlation in our DFT code, on r²SCAN's orbitals, with a screening cutoff of 200 eV and at the same k-point and structures. The program warns of so coarse a mesh, but in one InGaZnO₄ cell a 2×2×2 one moved a level and two barriers by under 0.01 eV (about 1% of a barrier).", "barrier_eV": 1.96}], "zero-point_change_eV": 0.06, "rates": {"100 °C": {"prefactor_THz": 1.2, "log10_of_the_rate_per_second": {"r²SCAN": -14.8, "HSE06": -13.5, "DD-PBE0": -12.7, "HISS": -10.2, "HSE06, relaxed": -13.5}, "range_in_decades": 4.6}, "250 °C": {"prefactor_THz": 1.9, "log10_of_the_rate_per_second": {"r²SCAN": -6.9, "HSE06": -6.0, "DD-PBE0": -5.4, "HISS": -3.6, "HSE06, relaxed": -6.0}, "range_in_decades": 3.3}, "400 °C": {"prefactor_THz": 2.3, "log10_of_the_rate_per_second": {"r²SCAN": -2.5, "HSE06": -1.8, "DD-PBE0": -1.4, "HISS": 0.0, "HSE06, relaxed": -1.8}, "range_in_decades": 2.6}}}]}], "note_on_the_runs": "A run of rough relaxations has up to four, with the time of all and the steps of the longest.", "run_times": ["rough r²SCAN relaxations of a search, in our DFT code, 7 runs (173 atoms): 70 to 1,786 s each on 4 vCPUs (AMD EPYC, Intel Xeon).", "rough r²SCAN bands, with their saddles and descents, in our DFT code, 70 runs (173 atoms): 170 to 3,561 s each on 4 vCPUs (AMD EPYC, Intel Xeon).", "r²SCAN saddle search and single point, in our DFT code, 5 runs (173 atoms): 404 to 849 s each on 8 vCPUs (Intel Xeon).", "single points in HSE06, DD-PBE0, HISS, with the search for lower states, in our DFT code, 8 runs (173 atoms): 40 to 63 s each on one H100.", "HSE06 saddle search and single point, in our DFT code, 4 runs (173 atoms): 29 to 34 s each on one H100.", "r²SCAN relaxation and single point, in our DFT code, 4 runs (173 atoms): 331 to 455 s each on 8 vCPUs (Intel Xeon).", "HSE06 relaxation and single point, in our DFT code, 4 runs (173 atoms): 23 to 37 s each on one H100.", "the whole cell's rough r²SCAN force constants, by finite differences, in our DFT code, 9 runs (173 atoms): 176 to 251 s each on one H100.", "single point with r²SCAN, then the RPA, in our DFT code, 4 runs (173 atoms): 92 to 100 s each on one H100.", "single points in r²SCAN, HSE06, DD-PBE0, HISS, with the search for lower states, in our DFT code, 6 runs (173 atoms): 40 to 46 s each on one H100."]}